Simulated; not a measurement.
{"series": "Adsorption of AlMe3 on bare silicides and aluminides, beyond DFT", "what_changes": "the compound", "about": "These values are gathered from the members' own records, and the series may have further members that aren't given here. A pair of members is compared in the methods that have both. The methods disagree on it if two put it in opposite orders, each by more than any stated margin, and it's otherwise too close to tell if one is within that margin. Signs are counted likewise. A percentage is null where the mean size is within the margin. Agreement between methods doesn't show that they're right.", "quantities": [{"quantity": "adsorption energy, in eV", "methods_and_checks": ["Plane-wave PAW DFT, with one adsorbate in a periodic slab's cell. A learned potential proposed the poses, r²SCAN+rVV10 relaxed the best, and the other functionals took its lowest structure, which they relaxed again on metals and left as it was elsewhere, so another form may be lower in them. Each value is for the lowest structure found in which the adsorbate stays whole, counted from the clean slab and the free adsorbate, and is negative for binding. A member that reacted in every start, or in effect in its lowest structure, is missing. Reactions weren't searched for and no barrier was calculated, so a member with no remark on a lower product may be only metastable too. Members can also differ in their cell, as each one's coverage shows, and unlike surfaces in their slab's thickness and in how fully they're ended. The methods beyond DFT are single points on r²SCAN+rVV10's structures. The RPA takes the whole slab and PBEsol's orbitals, and rSE adds renormalised single excitations. A CCSD(T)-corrected value is RPA+rSE's on the slab, or failing that r²SCAN+rVV10's, plus CCSD(T)'s difference from it on a capped cluster."], "members": [{"member": "bare C54-TiSi₂(001)", "note": "0.6 per nm²; C bonded to the surface's Ti at 2.35 Å, with 2 Si–Si and 2 Si–Ti bonds of the slab opened; counted from a metastable form of the clean slab; counted from the monomer, though its vapour can be largely dimers; in r²SCAN+rVV10 its class is unchecked against measurements; in RPA its class is unchecked against measurements", "RPA": -1.33, "r²SCAN+rVV10": -1.95, "rev-vdW-DF2": -1.71}, {"member": "bare NiSi(010), in the setting Pnma, whose b is the shortest axis", "note": "0.9 per nm²; Al bonded to the surface's Ni at 2.40 Å; counted from a metastable form of the clean slab; counted from the monomer, though its vapour can be largely dimers; the search also met a lower product of a reaction, at -2.96 eV in r²SCAN+rVV10; in r²SCAN+rVV10 its class is unchecked against measurements; its own record has a doubt; in RPA its class is unchecked against measurements", "RPA": -0.79, "r²SCAN+rVV10": -1.29, "rev-vdW-DF2": -1.02, "vdW-DF2": -0.33}], "agreement": {"margin": 0.05, "all methods": {"on_each_member's_sign": {"agree": 2, "disagree": 0}, "on_each_pair's_order": {"agree": 1, "disagree": 0}}, "r²SCAN+rVV10 against RPA": {"on_each_member's_sign": {"agree": 2, "disagree": 0}, "on_each_pair's_order": {"agree": 1, "disagree": 0}, "mean_difference": -0.56, "mean_absolute_difference_as_percent_of_the_mean_size": 52.8, "mean_absolute_difference_in_changes_between_members_as_percent_of_their_mean_size": 22.2}, "rev-vdW-DF2 against RPA": {"on_each_member's_sign": {"agree": 2, "disagree": 0}, "on_each_pair's_order": {"agree": 1, "disagree": 0}, "mean_difference": -0.305, "mean_absolute_difference_as_percent_of_the_mean_size": 28.8, "mean_absolute_difference_in_changes_between_members_as_percent_of_their_mean_size": 27.8}}}]}